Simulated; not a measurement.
{"series": "The (32-54) twin boundary in WC type crystals", "what_changes": "the crystal", "about": "These values are gathered from the members' own records, and the series may have further members that aren't given here. A pair of members is compared in the methods that have both. The methods disagree on it if two put it in opposite orders, each by more than any stated margin, and it's otherwise too close to tell if one is within that margin. Signs are counted likewise. A percentage is null where the mean size is within the margin. Agreement between methods doesn't show that they're right.", "quantities": [{"quantity": "the boundary's energy, in J/m²", "methods_and_checks": ["DFT at 0 K in the DFT code, on the lowest form that a search with potentials found, but for any that was set aside. r²SCAN relaxed it, and PBEsol and RPBE are single points, scaled to their own bulk volumes. The boundary has the crystal's own composition. The parted faces keep the boundary's repeat, with no larger reconstruction, and may keep part of the boundary. A larger repeat or a further search may find a weaker cut. Our energies of conducting compounds' boundaries have no lab check, as we found no usable measurement."], "members": [{"member": "MoP", "r²SCAN": 1.841, "PBEsol": 1.824, "RPBE": 1.638}, {"member": "TaN", "r²SCAN": 3.218, "PBEsol": 3.212, "RPBE": 2.716}], "agreement": {"margin": 0.02, "all methods": {"on_each_member's_sign": {"agree": 2, "disagree": 0}, "on_each_pair's_order": {"agree": 1, "disagree": 0}}, "PBEsol against r²SCAN": {"on_each_member's_sign": {"agree": 2, "disagree": 0}, "on_each_pair's_order": {"agree": 1, "disagree": 0}, "mean_difference": -0.0115, "mean_absolute_difference_as_percent_of_the_mean_size": 0.5, "mean_absolute_difference_in_changes_between_members_as_percent_of_their_mean_size": 0.8}, "RPBE against r²SCAN": {"on_each_member's_sign": {"agree": 2, "disagree": 0}, "on_each_pair's_order": {"agree": 1, "disagree": 0}, "mean_difference": -0.352, "mean_absolute_difference_as_percent_of_the_mean_size": 13.9, "mean_absolute_difference_in_changes_between_members_as_percent_of_their_mean_size": 21.7}}}, {"quantity": "the work of separation, in J/m²", "methods_and_checks": ["DFT at 0 K in the DFT code, on the lowest form that a search with potentials found, but for any that was set aside. r²SCAN relaxed it, and PBEsol and RPBE are single points, scaled to their own bulk volumes. The boundary has the crystal's own composition. The parted faces keep the boundary's repeat, with no larger reconstruction, and may keep part of the boundary. A larger repeat or a further search may find a weaker cut. Our energies of conducting compounds' boundaries have no lab check, as we found no usable measurement."], "members": [{"member": "MoP", "r²SCAN": 2.67, "PBEsol": 3.09, "RPBE": 2.17}, {"member": "TaN", "r²SCAN": 3.54, "PBEsol": 3.84, "RPBE": 2.77}], "agreement": {"margin": 0.04, "all methods": {"on_each_member's_sign": {"agree": 2, "disagree": 0}, "on_each_pair's_order": {"agree": 1, "disagree": 0}}, "PBEsol against r²SCAN": {"on_each_member's_sign": {"agree": 2, "disagree": 0}, "on_each_pair's_order": {"agree": 1, "disagree": 0}, "mean_difference": 0.36, "mean_absolute_difference_as_percent_of_the_mean_size": 11.6, "mean_absolute_difference_in_changes_between_members_as_percent_of_their_mean_size": 13.8}, "RPBE against r²SCAN": {"on_each_member's_sign": {"agree": 2, "disagree": 0}, "on_each_pair's_order": {"agree": 1, "disagree": 0}, "mean_difference": -0.635, "mean_absolute_difference_as_percent_of_the_mean_size": 20.5, "mean_absolute_difference_in_changes_between_members_as_percent_of_their_mean_size": 31.0}}}, {"quantity": "the excess volume, in Å³/Å²", "methods_and_checks": ["DFT at 0 K in the DFT code, on the lowest form that a search with potentials found, but for any that was set aside. r²SCAN relaxed it, and PBEsol and RPBE are single points, scaled to their own bulk volumes. The boundary has the crystal's own composition. The parted faces keep the boundary's repeat, with no larger reconstruction, and may keep part of the boundary. A larger repeat or a further search may find a weaker cut. Our energies of conducting compounds' boundaries have no lab check, as we found no usable measurement."], "members": [{"member": "MoP", "r²SCAN": 0.29}, {"member": "TaN", "r²SCAN": 0.57}]}]}